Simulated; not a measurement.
{"formula": "YTa6Sn6", "space_group": "P6/mmm", "property": "orbital make-up of the electronic states", "method": {"name": "r²SCAN, with Löwdin's projections of the states", "program": "our DFT code", "known_error": "In our tests on 61 crystals, our DFT code and VASP agreed within 0.05 eV on a centre and 1 point on a share nine times in ten, but another choice of orbitals often changes a share by 10 to 60% of itself, and typically moves a centre by 0.1 eV, or by 0.3 for an early metal's d and 0.7 for a metal's p."}, "notes": ["Our DFT code projects the states on free atoms' orbitals, made orthogonal by Löwdin's method, and our own script averages over energy, so counts and shares are approximate.", "A shell's centre is the mean energy of the middle 80% of its filled states, over all its element's atoms, and its marks are the means around their 10% and 90% points. Its count includes its share of the bonds, so a formally empty shell has one too.", "Energies are from the Fermi level, and states are counted down to −17 eV. A shell may have gaps between its marks, so its centre is a mean and needn't be a level. Weight in a distant band can pull a mark far out, and the centre too.", "Densities of states are of both spins, and are converged to about 5%, except beside narrow peaks and in dips. Those at the Fermi level are averaged over about 0.1 eV, so beside a steep edge they take in its tail.", "The rest of the states lies in shells that aren't named, such as most elements' outer s, or in no orbital, as between the atoms. Most metals' empty p shells aren't projected on, so their neighbours' counts and shares take in part of that weight.", "The d shell of Y is wide enough to take in part of the neighbours' states, so its weight in the filled states and at the Fermi level can be too high.", "These states are calculated without spin–orbit coupling, which would split Sn 5p and Ta 5d."], "structure": {"cell": {"a": 5.75, "c": 9.586}, "sites": [["Y", "1a", 0, 0, 0], ["Ta", "6i", 0.5, 0, 0.2493], ["Sn", "2c", "1/3", "2/3", 0], ["Sn", "2d", "1/3", "2/3", 0.5], ["Sn", "2e", 0, 0, 0.3294]], "relaxed_in": "r²SCAN", "starting_structure": "a guess, made by putting other elements into another crystal's structure, and relaxing or resizing it with learned potentials"}, "values": {"filled_shells": {"Y 4d": {"electrons_per_atom": 2.2, "centre_eV": -2.08, "lower_mark_eV": -6.9, "upper_mark_eV": -0.5}, "Ta 5d": {"electrons_per_atom": 4.1, "centre_eV": -2.2, "lower_mark_eV": -5.4, "upper_mark_eV": -0.6}, "Sn 5s": {"electrons_per_atom": 1.3, "centre_eV": -7.91, "lower_mark_eV": -9.9, "upper_mark_eV": -4.0}, "Sn 5p": {"electrons_per_atom": 2.8, "centre_eV": -3.08, "lower_mark_eV": -6.5, "upper_mark_eV": -1.1}}, "states_at_the_fermi_level_per_eV_per_atom": 0.16, "mean_states_per_eV_per_atom_in_ranges_from_the_fermi_level": {"−1.5 to 0 eV": 0.7, "−0.3 to 0 eV": 0.29, "0 to 0.3 eV": 0.18, "0 to 1.5 eV": 0.46}, "shares_at_the_fermi_level_percent": {"Ta 5d": 73, "Sn 5p": 15, "Y 4d": 5, "Sn 5s": 2, "the rest": 4}, "states_at_the_fermi_level_per_eV_per_atom_of_its_element": {"Y 4d": 0.1, "Ta 5d": 0.26, "Sn 5s": 0.007, "Sn 5p": 0.054}}, "ground_state": {"method": "r²SCAN", "program": "our DFT code", "energy_above_hull_meV_per_atom": 0, "magnetic_order": "none"}, "notes_on_the_results": {"notes": ["Within 1.5 eV of the Fermi level the density of states, per eV and atom and averaged over about 0.1 eV, is highest (1.20) at −1.25 eV. It stays above half of that from −2.73 to −0.73 eV, which reaches beyond those 1.5 eV. Within 1.5 eV of the Fermi level it is lowest (0.16) at the Fermi level."]}, "run_times": {"this_property": ["Our DFT code, r²SCAN single point with density of states (13 atoms, 196 k-points, 1,183-point k-mesh for the density of states): 19 s on 16 vCPUs (AMD EPYC)."]}}